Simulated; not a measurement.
{"reaction": "Ru(chd)(CO)2 + SiF(OH)(OSiH3)2 → RuH(OSiF(OSiH3)2)(chd)(CO)2", "site": "SiF(OH)(OSiH3)2 stands for a silanol beside a fluoride. The surface is silica.", "fragment": "Ru(chd)(CO)2 is a fragment of the precursor Ru(chd)(CO)3, and the cost of making it is left out.", "what": "Oxidative addition. It breaks H–O, and makes Ru–H and Ru–O.", "abbreviations": {"chd": "1,3-cyclohexadiene, C6H8"}, "about": "In area-selective deposition, unwanted growth often starts at a few sites or flaws of the surface that should stay bare. This is one first reaction at such a site, of a precursor, a fragment of one, an inhibitor, a co-reactant or a by-product. The second reactant is a small molecule that stands for one site of a surface, and its other groups only cap the bonds that would go on into the solid. It's free in the gas, so it lacks the solid's stiffness, crowding and neighbouring sites, and a cap that bends round and binds can set a value or a trend. Each molecule is taken as a monomer, though some dimerise, as many of Al's do. The entropies and rates are those of two free molecules, so they don't give a chance of sticking to a surface. The reaction was listed by rule, so the same pair may react faster in another way, and its molecules may never have been made. A complex may be held by a cap, and needn't be the lowest. Formulas show which atoms were joined at the start, and no multiple bonds.", "method": {"program": "PySCF 2.15.1, in Gaussian basis sets with density fitting. Elements beyond Kr have scalar-relativistic core potentials, and lighter ones no relativity.", "search": "The learned potential OrbMol-v2 searched each molecule's shapes, conformers and spins. It sought the path from random guesses with the bonds half made, and by drawing the free molecules together, and followed each saddle down on both sides. Isomers of one complex are taken to interconvert freely.", "structures": "The lowest few forms of each molecule and the lowest path's saddles were relaxed in ωB97X-D3(BJ), in def2-TZVP with def2-SVP on C and H. So were that path's intermediates, and the reactants' complex and the deepest one where the potential binds them by over 34 kJ/mol, in one whole spin. That functional also gave the harmonic vibrations (by finite differences), the dipoles, the Mayer bond orders and the Hirshfeld charges, whose free atoms are spherical, spin-restricted Hartree–Fock ones.", "energies": "Single points on those structures in def2-TZVPD, with no counterpoise correction. ωB97M-V is the main method, and each molecule has the spin that is lowest in it. Open shells are unrestricted, and so is a singlet saddle, pair's complex or molecule with a partly filled d shell, where ωB97X-D3(BJ) finds that lower. Those states were tested for stability only in that functional, from which the others start. The d⁰ molecules of Cr, Ru and Os were tested too, unless a doubt says otherwise, but are taken as open shells only where all four functionals prefer that by 8 kJ/mol or more, since exact exchange favours it. Other singlet molecules are restricted and untested. r²SCAN has no exact exchange, and usually puts barriers too low. Spin–orbit coupling is left out, but for the levels of free O, OH and halogen atoms, which are from separate first-order PBE0 runs in our DFT code.", "thermal_terms": "Ideal gases at 1 bar, of rigid rotors with unscaled harmonic vibrations, each in one conformer. The entropy of modes under about 100 cm⁻¹ is damped by Grimme's formula. All the methods share these terms.", "rates": "Transition-state theory from the free reactants over each saddle, with Eckart's tunnelling. That is in series with their meeting, as hard spheres 5 Å across, and with the products' parting, by detailed balance with such a meeting (or for a single product, with its falling apart at kT/h). They're forward rates, in the limit of high pressure, with any complex in a steady state. An error of 10 kJ/mol changes one eightfold at 300 °C. The shared entropies' error can be tenfold too, and isn't in the spread."}, "known_errors": ["Against measurements on small molecules, ωB97M-V missed three of our five marks. Its reaction enthalpies are off by 7 kJ/mol on average (8%) in 27 cases with no transition metal, which passed, and by 20 (24%) in 14 with one, which missed. Its 16 rates of abstraction are off threefold on average, which passed. Its 12 other rates are off twentyfold, and their changes between like cases by 106%, which missed. The worst are its only two of transition metals: Ti(NMe2)4 with NH3 is ten million times too slow, for no known reason, and Fe(CO)4 with H2, which changes spin, 20,000 times too fast. Its 20 activation energies are off by 7 kJ/mol (42%), which missed. In that order CCSD(T), which lacks that Ti case, is off by 6%, 16%, elevenfold, eightfold and 21%. Four more cases have no calculated rate. Nearly all the rates are of silanes and germanes, and none is of Mo, W, Ru, Rh or Ir, nor of an exchange between centres, a silylation, an addition to an oxo or a transfer of O.", "In 47 random cases with a rate, most of them small, a separate search from other random starts gave one over ten times higher in 1 (2%), by 300,000 times, and over ten times lower in 2.", "DFT refines only the potential's lowest saddle for a stage, unless that fails. ", "No site's model was checked against a measurement on a surface. So a small difference between two sites may be chance."], "molecules": {"Ru(chd)(CO)2": {"spin": "singlet", "charges_e": ["Ru +0.30"], "dipole_D": 2.56, "symmetry_number": 1}, "SiF(OH)(OSiH3)2": {"spin": "singlet", "reacting_bonds": ["H–O 0.96 Å, order 0.93"], "dipole_D": 1.27, "symmetry_number": 1}, "RuH(OSiF(OSiH3)2)(chd)(CO)2": {"spin": "singlet", "reacting_bonds": ["Ru–H 1.59 Å, order 0.79", "Ru–O 2.14 Å, order 0.48"], "charges_e": ["Ru +0.37"], "dipole_D": 6.78, "symmetry_number": 1}}, "the_parted_bond_in_the_product": "H–O 3.68 Å, order 0.00", "of_which_zero_point_kJ_mol": 1.8, "reaction_entropy_at_298_K_J_mol_K": -222.6, "paths": [{"whole_spin": "singlet", "tries": 336, "path": "The lowest found. A lower one may exist.", "stages": [{"saddle_between": "the reactants' complex and the product, by descents on the potential, whose saddle is like this one", "imaginary_mode_cm-1": "1166i", "enthalpy_over_the_free_reactants_at_298_K_kJ_mol": {"ωB97M-V": 55.2, "PW6B95-D3(BJ)": 66.4, "PBE0-D3(BJ)": 64.5, "r²SCAN-D4": 52.9, "range": "13.5 kJ/mol, 23% of their mean size", "signs": "agree"}, "of_which_zero_point_kJ_mol": -5.6, "entropy_at_298_K_J_mol_K": -223.8, "parting": ["H–O 1.47 Å, order 0.20"], "forming": ["Ru–H 1.61 Å, order 0.61", "Ru–O 2.19 Å, order 0.40"], "charge_on_the_first_reactants_atoms_e": 0.35, "structure_Å": "Ru 0.00 0.00 0.00; C 1.43 -0.29 1.55; H 1.91 -1.26 1.69; C 0.17 0.02 2.15; H -0.39 -0.73 2.72; C -0.40 1.27 1.77; H -1.45 1.43 2.03; C 0.47 2.51 1.69; H -0.05 3.28 1.11; H 0.60 2.93 2.71; C 1.84 2.19 1.06; H 2.66 2.40 1.76; H 2.02 2.82 0.18; C 1.91 0.72 0.65; H 2.80 0.46 0.06; C 0.75 -1.13 -1.34; O 1.27 -1.78 -2.12; C -0.31 1.52 -1.24; O -0.42 2.40 -1.95; O -2.00 -0.86 0.10; H -0.66 -1.43 0.31; Si -2.82 -0.88 -1.27; F -4.19 -1.66 -1.05; O -2.04 -1.60 -2.50; Si -1.68 -1.16 -4.04; H -0.74 -0.01 -4.04; H -1.02 -2.32 -4.70; H -2.90 -0.79 -4.79; O -3.21 0.63 -1.77; Si -3.89 1.94 -1.06; H -2.95 2.52 -0.05; H -5.16 1.57 -0.38; H -4.14 2.95 -2.11"}]}], "rates": {"°C": [100, 200, 300, 400], "log10_rate_constant_cm3_per_molecule_and_s": {"ωB97M-V": [-25.5, -23.9, -22.8, -22.0], "PW6B95-D3(BJ)": [-27.0, -25.1, -23.8, -22.8], "PBE0-D3(BJ)": [-26.8, -24.9, -23.6, -22.7], "r²SCAN-D4": [-25.1, -23.6, -22.6, -21.8], "range": [1.9, 1.5, 1.2, 1.0]}, "ωB97M-V_log10_chance_per_collision": [-15.8, -14.3, -13.2, -12.4], "ωB97M-V_limited_at_300_°C_by": "a saddle", "ωB97M-V_tunnelling_factor_at_the_highest_saddle": [2.7, 1.8, 1.5, 1.3]}, "doubts": ["Some of these results are doubtful; see the notes after them."], "notes_on_the_results": {"doubts": ["On the potential the singlet saddle's descent towards the products stops in a strained form, about 37 kJ/mol over them. The way between the two wasn't sought, so the barrier may be higher.", "The product's values are for its lowest isomer, whose new ligands are 162° apart. The path may end in a higher isomer that has them side by side, and no way between the two was sought."]}, "run_times": ["search over shapes, conformers and spins, with the learned potential OrbMol-v2, 2 runs (14 to 19 atoms): 74 to 97 s each on 4 vCPUs (AMD EPYC).", "ωB97X-D3(BJ) relaxations and vibrations, and single points in four functionals, in PySCF, 2 runs (14 to 19 atoms): 922 to 1,998 s each on 8 vCPUs (AMD EPYC).", "search over shapes, conformers and spins, with the learned potential OrbMol-v2 (33 atoms): 232 s on 16 vCPUs (Intel Xeon).", "ωB97X-D3(BJ) relaxations and vibrations, and single points in four functionals, in PySCF, 2 runs (33 atoms): 9,523 to 13,127 s each on 32 vCPUs (AMD EPYC).", "search for a reaction's path, with the learned potential OrbMol-v2, 3 runs (33 atoms): 1,387 to 2,304 s each on 16 vCPUs (AMD EPYC).", "ωB97X-D3(BJ) saddle search and vibrations, and single points in four functionals, in PySCF (33 atoms): 7,698 s on 32 vCPUs (AMD EPYC).", "ωB97X-D3(BJ) relaxation of a complex, in PySCF (33 atoms): 3,687 s on 32 vCPUs (AMD EPYC)."]}